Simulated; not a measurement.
{"formula": "Mg2B25", "space_group": "P-4n2", "property": "magnetic ground state among collinear orders", "method": {"name": "r²SCAN", "program": "dft", "known_error": "On insulators without a U in our tests, it told rightly whether a magnet has a net moment or is an antiferromagnet in 124 of 135, missed measured ordered moments by 0.4 μB on average, and gave an order to 9 of 22 that really have none. Its competing phases and elements may have used any of our builds. Put on one zero, their energies agreed within 0.13 meV per atom in nine of ten, but about one magnetic run in fifty ended in another state."}, "notes": ["The moments are spins alone, and a site's is that within a sphere whose radius is about 0.4 of its atom's shortest bond.", "A label such as Mg1 counts that element's sites, in the structure's order."], "caution": "Some of these results are doubtful; see the notes after them.", "structure": {"cell": {"a": 9.063, "c": 5.051}, "sites": [["Mg", "2a", 0, 0, 0], ["Mg", "2c", 0, 0.5, 0.25], ["B", "2b", 0, 0, 0.5], ["B", "8i", 0.0773, 0.2407, 0.9149], ["B", "8i", 0.0807, 0.3264, 0.5983], ["B", "8i", 0.0921, 0.7694, 0.0878], ["B", "8i", 0.0997, 0.6921, 0.4154], ["B", "8i", 0.1211, 0.1343, 0.619], ["B", "8i", 0.2371, 0.2527, 0.4156]], "relaxed_in": "r²SCAN", "starting_structure": "a guess, made by putting other elements into another crystal's structure, and relaxing or resizing it with learned potentials"}, "values": {"magnetic_order": "antiferromagnetic", "kind_of_order_is_decided_in_this_method": true, "net_moment_μB_per_formula_unit": 0.0, "site_moments_μB": {"Mg1": [0.01, -0.01], "B1": [0.13, -0.13], "B2": [0.01, -0.01], "B4": [0.01, -0.01], "B5": [0.01, -0.01], "B6": [0.02, -0.02]}, "list_of_orders": [{"order": "the ground state's order (spins opposed in none of the B1–B1 pairs at 5.05 Å and all at 6.89 Å)", "energy_meV_per_magnetic_atom": -21}, {"order": "spins opposed in all of the B1–B1 pairs at 5.05 Å and half at 6.89 Å", "energy_meV_per_magnetic_atom": -19.1}, {"order": "spins opposed in none of the B1–B1 pairs at 5.05 Å and half at 6.89 Å", "energy_meV_per_magnetic_atom": -14.6}, {"order": "parallel spins", "energy_meV_per_magnetic_atom": 0}]}, "ground_state": {"method": "r²SCAN", "program": "dft", "energy_above_hull_meV_per_atom": 0}, "notes_on_the_results": {"notes": ["By their coarse meshes of k-points, the list's energies can be several meV off.", "Spins are parallel out to 5.05 Å, and opposed in all of the B1–B1 pairs at 6.89 Å and in none at 9.06 Å. Each spin is spread over several atoms or lies between them. The spin density's absolute value adds up to 0.92 μB per formula unit, and the moments within atomic spheres, without their signs, to 0.35. The state that counts as parallel spins has a net moment of 0.98 μB per formula unit.", "This is the lowest state found from 13 collinear starts. The list's distances and energies, per magnetic atom, are from rougher runs with fewer k-points, on the structure relaxed from parallel spins. With the full k-points, and relaxed only where that promised a gain, this state lies 21 meV per magnetic atom below parallel spins. Relaxing this order promised next to no gain, so its structure is the one to which the parallel start relaxed. Most of the moment lies outside the spheres of the atoms that count as magnetic, so these energies aren't couplings between those atoms' spins. The list leaves out the starts that lost their opposed spins, or that were compared only on other k-points. In the list, the state at 0 is a metal. The atoms that count as magnetic here are 4% of the B.", "In r²SCAN, a gap as narrow as this crystal's is often half the real one, or less."]}}